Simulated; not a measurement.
{"formula": "TaNiSe5", "space_group": "Cmcm", "property": "orbital make-up of the electronic states", "method": {"name": "r²SCAN+rVV10, with Löwdin's projections of the states", "program": "our DFT code", "known_error": "In our tests on 61 crystals, our DFT code and VASP agreed within 0.05 eV on a centre and 1 point on a share nine times in ten, but another choice of orbitals often changes a share by 10 to 60% of itself, and typically moves a centre by 0.1 eV, or by 0.3 for an early metal's d and 0.7 for a metal's p."}, "notes": ["Our DFT code projects the states on free atoms' orbitals, made orthogonal by Löwdin's method, and our own script averages over energy, so counts and shares are approximate.", "A shell's centre is the mean energy of the middle 80% of its filled states, over all its element's atoms, and its marks are the means around their 10% and 90% points. Its count includes its share of the bonds, so a formally empty shell has one too.", "Energies are from the Fermi level, and states are counted down to −12 eV, or −17 for Ta 5d and Se 4p. A shell may have gaps between its marks, so its centre is a mean and needn't be a level. Weight in a distant band can pull a mark far out, and the centre too.", "Densities of states are of both spins, and are converged to about 5%, except beside narrow peaks and in dips. Those at the Fermi level are averaged over about 0.1 eV, so beside a steep edge they take in its tail.", "The rest of the states lies in shells that aren't named, such as most elements' outer s, or in no orbital, as between the atoms. Most metals' empty p shells aren't projected on, so their neighbours' counts and shares take in part of that weight.", "These states are calculated without spin–orbit coupling, which would split Se 4p and Ta 5d."], "values": {"filled_shells": {"Ni 3d": {"electrons_per_atom": 8.6, "centre_eV": -2.48, "lower_mark_eV": -4.2, "upper_mark_eV": -1.3}, "Ta 5d": {"electrons_per_atom": 3.8, "centre_eV": null, "lower_mark_eV": null, "upper_mark_eV": -1.1}, "Se 4p": {"electrons_per_atom": 4.3, "centre_eV": -3.18, "lower_mark_eV": -5.7, "upper_mark_eV": -0.9}}, "states_at_the_fermi_level_per_eV_per_atom": 0.21, "mean_states_per_eV_per_atom_in_ranges_from_the_fermi_level": {"−1.5 to 0 eV": 0.62, "−0.3 to 0 eV": 0.28, "0 to 0.3 eV": 0.22, "0 to 1.5 eV": 0.31}, "shares_at_the_fermi_level_percent": {"Se 4p": 76, "Ni 3d": 12, "Ta 5d": 7, "the rest": 5}, "states_at_the_fermi_level_per_eV_per_atom_of_its_element": {"Ni 3d": 0.18, "Ta 5d": 0.11, "Se 4p": 0.23}}, "structure": {"cell": {"a": 3.437, "b": 12.641, "c": 13.788}, "sites": [["Ni", "4a", 0, 0, 0], ["Ta", "4c", 0, 0.4941, 0.25], ["Se", "4c", 0, 0.8391, 0.25], ["Se", "8f", 0, 0.1023, 0.1441], ["Se", "8f", 0, 0.3969, 0.0742]], "relaxed_in": "r²SCAN+rVV10", "starting_structure": "a guess, made by putting other elements into another crystal's structure, and relaxing or resizing it with learned potentials"}, "ground_state": {"method": "r²SCAN+rVV10", "program": "our DFT code", "energy_above_hull_meV_per_atom": 6, "magnetic_order": "none"}, "notes_on_the_results": {"notes": ["Part of Ta 5d lies far down, among the s bands, which pull its lower mark down to −10.1 eV, and can pull its centre too, which comes out at −3.47 eV, so neither is given as a value.", "Within 1.5 eV of the Fermi level the density of states, per eV and atom and averaged over about 0.1 eV, is highest (1.17) at the lower end of that range. Within 1.5 eV of the Fermi level it is lowest (0.21) at +0.30 eV."]}, "run_times": {"this_property": ["Our DFT code, r²SCAN+rVV10 single point with density of states (14 atoms, 363 k-points, 2,000-point k-mesh for the density of states): 79 s on 16 vCPUs (AMD EPYC)."]}}